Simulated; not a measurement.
{"material": "Im-3m Ta(100) on I-42d AgGaS₂(110)", "family": "metals on semiconductors and insulators", "design": {"substrate": "AgGaS2", "film": "Ta", "fit": 1}, "method": "One abrupt interface between two stoichiometric slabs in vacuum, at 0 K, with the film strained to the substrate. Indices are on the axes of each space group's standard setting. Each crystal was relaxed beforehand in r²SCAN+rVV10 in VASP. The learned potential PET-MAD ranked its faces and endings, and with D3 chose the arrangement, and but for magnetic metals and some other magnets set the film's thinning and inner displacements and each slab's far face, which DFT holds as they are. r²SCAN+rVV10 in our DFT code (PAW, 480 eV, dipole correction) relaxed up to 6 Å on each side of the interface, and the same atoms of each slab alone, for up to three pairs of endings. The values are those of the pair with the highest work of separation less the cost of its two cuts, which is the potential's less what the bare slabs gain in DFT. Band edges are those of the unstrained bulk crystals in HSE06, plus any spin–orbit shift from r²SCAN in VASP, lined up by the atoms' potentials in each slab's middle, and followed to the interface along any field there.", "check_against_measurements": {"summary": "The barriers were compared with published measurements on 249 pairs, whatever face was measured and with a pair's two barriers related by its measured gap, and were 0.45 eV off for electrons and 0.53 for holes (root mean square), with the largest misses on wide gaps. Their differences between two substrates under one metal beat predicting none, though for electrons only narrowly without the gaps of over 5 eV, but those between two metals on one substrate didn't: they were 0.44 eV off against 0.38, though 70% of those measured at 0.2 eV or more had the right sign. The works were compared with those of 62 pairs, mostly from liquid drops on ceramics or glass and then raised by 28% (the median by which the solid metals' calculated surface energies exceed their liquids' measured surface tensions), and were 0.76 J/m² too high on average, most of all on nitrides, SiC and diamond, and their differences were worse than predicting none (1.04 against 0.54 J/m²). The dipole is unchecked. Where two metals' barriers were calculated to differ by 0.65 eV or more, the measured difference was typically a third of that, so a ranking of metals is the calculation's, and may not hold in real contacts. The 25 electron barriers that were calculated at 0.6 eV or less, with 1.5 eV or more for holes, were 0.5 eV too low on average. About a fifth of the library was added after this comparison: most of its magnets, ordered alloys and semimetals, every crystal of over 24 atoms, and those with Pr, Nd or a noble gas. Eleven electron barriers with those metals, seven of them Cr's, were then 0.77 eV off, or 0.43 without Cr on BN, which was 2.2 eV too low. Three more were stopped unfinished.", "properties": {"electron barrier": {"bar": "missed, with an error in a change of substrate of 0.63 eV, against a bar of 0.40 and 1.31 for predicting no change", "least_change_taken_as_resolved": "0.65 eV"}, "hole barrier": {"bar": "missed, with an error in a change of substrate of 0.80 eV, against a bar of 0.40 and 1.71 for predicting no change", "least_change_taken_as_resolved": "0.8 eV"}}, "failed": {"a barrier's change between two metals on one substrate": "an error of 0.44 eV, against a bar of 0.40 and 0.38 for predicting no change", "work of separation": "an error in a change of 1.04 J/m², against a bar of 0.45 and 0.54 for predicting no change"}}, "known_limit": "Against measurements of liquid metals on crystals with a gap, this method's works of separation did worse than predicting no change. They are those of ideal, clean faces, and can be many times the measured ones, above all on diamond, SiC and nitrides. Our DFT code often warns that a k-mesh, which is shifted off Γ, lacks the crystal's symmetry. For 107 bulk crystals with that warning, the HSE06 gaps were within 0.1 eV of VASP's. Its effect on the slabs is untested.", "warnings": ["Nothing tests how far the two crystals would react in time, or whether this interface could be grown. Other faces, endings or oxygen contents can give very different values."], "caution": "Some of these results are doubtful; see the notes after them.", "substrate": {"formula": "AgGaS2", "space_group": "I-42d", "lattice_lengths_A": [5.735, 5.735, 10.313], "face": "(110)", "cells_in_the_ending": 1, "outer_planes_before_relaxing": "AgGaS, S at 0.3 Å, AgGaS at 2.1 Å, S at 2.3 Å", "on_the_relaxed_bare_face": "each element's outermost atom lies at a depth of 0.0 Å for S, 1.0 Å for Ag and 1.0 Å for Ga", "hse06_gap_eV": 2.27, "r2scan_rvv10_gap_without_spin_orbit_coupling_eV": 1.56, "spin_orbit_coupling_included": true, "bare_ionisation_energy_eV": 6.52, "bare_electron_affinity_eV": 4.25}, "film": {"formula": "Ta", "space_group": "Im-3m", "lattice_lengths_A": [3.294, 3.294, 3.294], "face": "(100)", "cells_in_the_ending": 1, "outer_planes_before_relaxing": "Ta, Ta at 1.6 Å", "note": "The lattice lengths are the unstrained crystal's, and the bare levels the strained film's.", "bare_work_function_eV": 4.09}, "fit": "8 cells of Ta(100) on 2 of AgGaS₂(110), with [010] along [1-11], in 83.6 Å² and 144 atoms; the film is strained by −0.3% and −3.4% in the plane and +2.7% along its normal", "values": {"electron_barrier_eV": 0.65, "hole_barrier_eV": 1.63, "work_of_separation_J_per_m2": 3.24, "shortest_distance_across_A": 2.43, "interface_dipole_eV": -0.8}, "standard_errors": {}, "definitions": {"electron_barrier_eV": "The substrate's conduction edge less the Fermi level.", "hole_barrier_eV": "The Fermi level less the substrate's valence edge.", "work_of_separation_J_per_m2": "The energy to part the interface into two relaxed slabs, with the film still strained.", "shortest_distance_across_A": "The shortest distance between an atom of the substrate and one of the film.", "interface_dipole_eV": "How far joining raises the film's levels against the substrate's, from where a common vacuum level puts them."}, "search": ["the learned potential PET-MAD, with D3's dispersion, relaxed 32 placings, and has a work of separation of 3.35 J/m² for this one", "AgGaS₂ ends, before relaxing and in one cell of its face, in AgGaS, S at 0.3 Å, AgGaS at 2.1 Å, S at 2.3 Å"], "other_endings": [], "bonding": "shortest distance across 2.43 Å (Ta–S, the film's atom first); contacts within 1.17 times their covalent radii and 0.7 Å of both atoms' shortest: Ta–S 20.3 per nm² at 2.43–2.93 Å, Ta–Ga 8.4 per nm² at 2.62–3.13 Å, Ta–Ag 12.0 per nm² at 2.84–3.50 Å", "structure": {"cell_A": [[6.56, 0.0, 0.0], [-3.094, 12.75, 0.0], [0.0, 0.0, 46.08]], "symbols": "S Ag Ga S S Ag Ga S S Ag Ga S S Ag Ga S S Ag Ga S S Ag Ga S S Ag Ga S S Ag Ga S S Ag Ga S S Ag Ga S S Ag Ga S S Ag Ga S S Ag Ga S S Ag Ga S S Ag Ga S S Ag Ga S S Ag Ga S S Ag Ga S S Ag Ga S S Ag Ga S S Ag Ga S S Ag Ga S Ta Ta Ta Ta Ta Ta Ta Ta Ta Ta Ta Ta Ta Ta Ta Ta Ta Ta Ta Ta Ta Ta Ta Ta Ta Ta Ta Ta Ta Ta Ta Ta Ta Ta Ta Ta Ta Ta Ta Ta Ta Ta Ta Ta Ta Ta Ta Ta Ta Ta Ta Ta Ta Ta Ta Ta", "substrate_atoms": 88, "positions_from_the_learned_potential_A": [[2.85, 5.71, 6.89], [2.27, 3.53, 7.86], [6.1, 0.16, 7.92], [0.04, 2.32, 7.54], [-0.56, 5.52, 9.31], [0.41, 12.63, 9.2], [5.77, 3.25, 9.43], [3.64, 2.44, 9.65], [0.32, 2.53, 11.32], [6.54, 0.02, 11.5], [2.5, 3.18, 11.48], [2.63, 5.46, 11.59], [3.42, 2.27, 13.35], [-0.77, 3.19, 13.5], [3.28, -0.0, 13.5], [-0.44, 5.7, 13.65], [2.84, 5.7, 15.37], [2.51, 3.19, 15.53], [0.0, 0.0, 15.53], [0.14, 2.27, 15.68], [-0.63, 5.46, 17.4], [3.28, 0.0, 17.56], [-0.77, 3.19, 17.56], [3.61, 2.51, 17.71], [0.33, 2.51, 19.43], [0.0, 0.0, 19.58], [2.51, 3.19, 19.58], [2.65, 5.46, 19.74], [3.42, 2.27, 21.46], [-0.77, 3.19, 21.61], [3.28, -0.0, 21.61], [-0.44, 5.7, 21.76], [2.81, 5.74, 23.53], [2.69, 3.22, 23.75], [0.03, 0.12, 23.58], [0.26, 2.37, 23.82], [-0.8, 5.51, 25.54], [0.79, 12.29, 25.97], [5.73, 3.26, 25.6], [3.74, 2.25, 25.9], [-0.17, 3.28, 28.11], [3.21, 12.62, 27.41], [3.13, 3.5, 27.81], [0.01, 6.71, 28.36], [1.3, 12.08, 6.89], [0.72, 9.91, 7.86], [4.55, 6.54, 7.92], [-1.5, 8.69, 7.54], [-2.11, 11.9, 9.31], [1.96, 6.26, 9.2], [4.22, 9.62, 9.43], [2.09, 8.81, 9.65], [-1.23, 8.91, 11.32], [4.99, 6.39, 11.5], [0.95, 9.56, 11.48], [1.08, 11.84, 11.59], [1.88, 8.64, 13.35], [-2.32, 9.56, 13.5], [1.73, 6.38, 13.5], [-1.99, 12.07, 13.65], [1.29, 12.07, 15.37], [0.96, 9.56, 15.53], [-1.55, 6.38, 15.53], [-1.4, 8.64, 15.68], [-2.18, 11.83, 17.4], [1.73, 6.38, 17.56], [4.24, 9.56, 17.56], [2.07, 8.89, 17.71], [-1.21, 8.89, 19.43], [-1.55, 6.38, 19.58], [0.96, 9.56, 19.58], [1.1, 11.83, 19.74], [1.88, 8.64, 21.46], [-2.32, 9.56, 21.61], [1.73, 6.38, 21.61], [-1.99, 12.07, 21.76], [1.34, 12.11, 23.49], [1.1, 9.59, 23.72], [5.0, 6.4, 23.6], [-1.28, 8.68, 23.74], [-2.07, 11.92, 25.36], [1.74, 5.02, 25.97], [4.14, 9.63, 25.44], [2.22, 8.41, 25.73], [-1.22, 9.59, 27.38], [3.33, 6.6, 27.53], [1.21, 9.96, 27.11], [3.01, 0.06, 28.4], [-1.7, 8.14, 39.19], [-0.03, 9.73, 37.69], [-1.69, 8.13, 35.99], [-0.03, 9.73, 34.28], [-1.69, 8.11, 32.63], [-0.01, 9.73, 30.99], [-1.68, 8.19, 29.36], [1.58, 8.14, 39.19], [3.25, 9.73, 37.69], [1.59, 8.13, 35.99], [3.25, 9.73, 34.28], [1.61, 8.12, 32.63], [3.27, 9.74, 31.02], [1.7, 8.25, 29.33], [-1.65, 11.32, 39.19], [3.11, 0.16, 37.69], [-1.65, 11.32, 35.99], [3.11, 0.17, 34.28], [-1.65, 11.34, 32.63], [3.09, 0.16, 31.01], [-1.67, 11.18, 29.3], [1.63, 11.32, 39.19], [6.39, 0.16, 37.69], [1.63, 11.32, 35.99], [6.39, 0.17, 34.28], [1.64, 11.35, 32.64], [6.37, 0.19, 30.9], [1.65, 11.28, 29.34], [1.49, 1.76, 39.19], [3.16, 3.35, 37.69], [1.5, 1.76, 35.99], [3.16, 3.36, 34.28], [1.49, 1.78, 32.57], [3.16, 3.33, 30.77], [1.42, 1.72, 29.22], [4.77, 1.76, 39.19], [-0.12, 3.35, 37.69], [4.78, 1.76, 35.99], [-0.12, 3.36, 34.28], [4.76, 1.78, 32.58], [-0.14, 3.36, 30.92], [4.76, 1.69, 29.18], [1.54, 4.95, 39.19], [3.2, 6.54, 37.69], [1.54, 4.95, 35.99], [3.21, 6.54, 34.28], [1.56, 4.92, 32.58], [3.2, 6.52, 30.89], [1.49, 4.96, 29.17], [4.82, 4.95, 39.19], [-0.08, 6.54, 37.69], [4.82, 4.95, 35.99], [-0.07, 6.54, 34.28], [4.81, 4.93, 32.57], [-0.04, 6.55, 31.0], [4.91, 4.99, 29.26]], "relaxed_positions_A": [[2.85, 5.71, 6.89], [2.27, 3.53, 7.86], [6.1, 0.16, 7.92], [0.04, 2.32, 7.54], [-0.56, 5.52, 9.31], [0.41, 12.63, 9.2], [5.77, 3.25, 9.43], [3.64, 2.44, 9.65], [0.32, 2.53, 11.32], [6.54, 0.02, 11.5], [2.5, 3.18, 11.48], [2.63, 5.46, 11.59], [3.42, 2.27, 13.35], [-0.77, 3.19, 13.5], [3.28, 0.0, 13.5], [-0.44, 5.7, 13.65], [2.84, 5.7, 15.37], [2.51, 3.19, 15.53], [0.0, 0.0, 15.53], [0.14, 2.27, 15.68], [-0.63, 5.46, 17.4], [3.28, 0.0, 17.56], [-0.77, 3.19, 17.56], [3.61, 2.51, 17.71], [0.33, 2.51, 19.43], [0.0, 0.0, 19.58], [2.51, 3.19, 19.58], [2.65, 5.46, 19.74], [3.42, 2.27, 21.46], [-0.77, 3.19, 21.61], [3.28, 0.0, 21.61], [-0.44, 5.7, 21.76], [2.82, 5.75, 23.52], [2.72, 3.23, 23.74], [0.03, 0.13, 23.58], [0.27, 2.37, 23.8], [-0.76, 5.5, 25.54], [0.8, 12.28, 25.98], [5.74, 3.23, 25.62], [3.72, 2.23, 25.87], [-0.2, 3.25, 28.09], [3.19, 12.71, 27.46], [3.12, 3.49, 27.78], [-0.01, 6.7, 28.41], [1.3, 12.08, 6.89], [0.72, 9.91, 7.86], [4.55, 6.54, 7.92], [-1.5, 8.69, 7.54], [-2.11, 11.9, 9.31], [1.96, 6.26, 9.2], [4.22, 9.62, 9.43], [2.09, 8.81, 9.65], [-1.23, 8.91, 11.32], [4.99, 6.39, 11.5], [0.95, 9.56, 11.48], [1.08, 11.84, 11.59], [1.88, 8.64, 13.35], [-2.32, 9.56, 13.5], [1.73, 6.38, 13.5], [-1.99, 12.07, 13.65], [1.29, 12.07, 15.37], [0.96, 9.56, 15.53], [-1.55, 6.38, 15.53], [-1.4, 8.64, 15.68], [-2.18, 11.83, 17.4], [1.73, 6.38, 17.56], [4.24, 9.56, 17.56], [2.07, 8.89, 17.71], [-1.21, 8.89, 19.43], [-1.55, 6.38, 19.58], [0.96, 9.56, 19.58], [1.1, 11.83, 19.74], [1.88, 8.64, 21.46], [-2.32, 9.56, 21.61], [1.73, 6.38, 21.61], [-1.99, 12.07, 21.76], [1.35, 12.11, 23.47], [1.12, 9.59, 23.75], [5.02, 6.4, 23.62], [-1.28, 8.68, 23.74], [-2.11, 11.92, 25.38], [1.78, 5.05, 25.96], [4.11, 9.63, 25.43], [2.22, 8.41, 25.79], [-1.25, 9.58, 27.37], [3.28, 6.58, 27.6], [1.17, 9.97, 27.14], [3.0, 0.12, 28.47], [-1.72, 8.14, 39.25], [-0.06, 9.73, 37.75], [-1.72, 8.13, 36.06], [-0.05, 9.73, 34.35], [-1.71, 8.11, 32.66], [-0.04, 9.73, 31.04], [-1.69, 8.22, 29.4], [1.56, 8.14, 39.25], [3.22, 9.73, 37.75], [1.56, 8.13, 36.06], [3.23, 9.73, 34.35], [1.58, 8.11, 32.66], [3.24, 9.74, 31.06], [1.68, 8.28, 29.36], [-1.68, 11.32, 39.25], [3.08, 0.16, 37.75], [-1.67, 11.32, 36.06], [3.09, 0.17, 34.35], [-1.67, 11.34, 32.67], [3.06, 0.16, 31.06], [-1.71, 11.19, 29.32], [1.6, 11.32, 39.25], [6.36, 0.16, 37.75], [1.61, 11.32, 36.06], [6.37, 0.17, 34.35], [1.61, 11.34, 32.68], [6.35, 0.17, 30.96], [1.63, 11.28, 29.39], [1.46, 1.76, 39.25], [3.13, 3.35, 37.75], [1.47, 1.76, 36.06], [3.13, 3.35, 34.35], [1.47, 1.77, 32.64], [3.13, 3.36, 30.91], [1.4, 1.74, 29.3], [4.74, 1.76, 39.25], [-0.15, 3.35, 37.75], [4.75, 1.76, 36.06], [-0.15, 3.35, 34.35], [4.74, 1.78, 32.65], [-0.16, 3.35, 31.02], [4.75, 1.72, 29.3], [1.51, 4.95, 39.25], [3.17, 6.54, 37.75], [1.51, 4.95, 36.06], [3.18, 6.54, 34.35], [1.52, 4.93, 32.64], [3.18, 6.53, 30.95], [1.45, 4.91, 29.22], [4.79, 4.95, 39.25], [-0.11, 6.54, 37.75], [4.79, 4.95, 36.06], [-0.1, 6.54, 34.35], [4.79, 4.94, 32.63], [-0.07, 6.55, 31.03], [4.89, 4.97, 29.3]], "largest_force_eV_per_A": 0.056}, "notes_on_the_results": {"warnings": ["The joined cell has rearranged, moving an atom of S in AgGaS₂ by 3.0 Å, and another search could end elsewhere.", "The crystals have begun to react or mix, and the values include that. These atoms have lost at least half of their shortest bonds to their own crystal, and are bonded to the other: 3 S of AgGaS₂ (from Ag to Ta), 3 Ag of AgGaS₂ (from S to Ta) and 1 Ga of AgGaS₂ (from S to Ta)."]}, "run_times": ["structure search with the learned potential PET-MAD and D3 (144 atoms): 262 s on 16 vCPUs (AMD EPYC).", "r²SCAN+rVV10 potentials and edges of a bulk crystal in our DFT code (8 atoms): 6 s on 16 vCPUs (AMD EPYC).", "HSE06 band edges of a bulk crystal in our DFT code (8 atoms): 11 s on 16 vCPUs (AMD EPYC).", "r²SCAN+rVV10 relaxation of a slab in our DFT code, 3 runs (56 to 144 atoms): 49 to 572 s each on 16 vCPUs (AMD EPYC, Intel Xeon).", "r²SCAN+rVV10 single point of a slab in our DFT code (144 atoms): 361 s on 60 vCPUs (AMD EPYC).", "r²SCAN+rVV10 single point of a slab in our DFT code, 2 runs (56 to 88 atoms): 46 to 115 s each on 16 vCPUs (AMD EPYC, Intel Xeon)."]}